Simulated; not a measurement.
{"formula": "La8ZnIn3", "space_group": "Cmc2_1", "property": "plasma frequency and Fermi velocity", "method": {"name": "r²SCAN", "program": "The DFT code and BoltzTraP2 26.3.1", "known_error": "In our tests on 28 metals, its plasma frequencies missed the measured ones by 13% in the median and were mostly too high, most of all in the magnets Fe and FeSn, at 1.7 and 2.6 times the measured."}, "notes": ["BoltzTraP2 interpolated the bands from 928 irreducible k-points. The sums over the Fermi surface are at 300 K, without spin–orbit coupling. The plasma frequency is Drude's, unscreened. All electrons are taken to have one mean free path λ, which isn't calculated. Correlations that make electrons heavier are left out."], "structure": {"cell": {"a": 11.133, "b": 19.484, "c": 7.096}, "sites": [["La", "4a", 0, 0.0059, 0], ["La", "4a", 0, 0.1697, 0.2364], ["La", "4a", 0, 0.3331, 0.8188], ["La", "4a", 0, 0.4718, 0.4745], ["La", "8b", 0.2145, 0.2679, 0.4753], ["La", "8b", 0.2451, 0.4142, 0.2219], ["Zn", "4a", 0, 0.3317, 0.2577], ["In", "4a", 0, 0.1672, 0.7318], ["In", "8b", 0.2491, 0.0815, 0.228]], "relaxed_in": "r²SCAN", "starting_structure": "a guess, made by putting other elements into another crystal's structure, and relaxing or resizing it with learned potentials"}, "values": {"plasma_frequency_eV": 1.25, "rms_fermi_velocity_1e5_m_per_s": 1.29, "resistivity_times_mean_free_path_1e-16_ohm_m2": 44.2, "lowest_plasma_frequency_eV": 1.09, "highest_plasma_frequency_eV": 1.43, "resistivity_times_mean_free_path_along_best_axis_1e-16_ohm_m2": 33.9, "resistivity_times_mean_free_path_along_worst_axis_1e-16_ohm_m2": 55.3}, "ground_state": {"method": "r²SCAN", "program": "dft", "energy_above_hull_meV_per_atom": 0, "magnetic_order": "none"}, "notes_on_the_results": {"notes": ["The plasma frequency is 1.43 eV along c, 1.21 along b and 1.09 along a, with a root mean square of 1.25. On their own k-mesh, these sums have 1.15 states per eV and atom at the Fermi level.", "The resistivity times λ is 33.9 × 10⁻¹⁶ Ω m² along c, 49.4 along b and 55.3 along a, with a harmonic mean of 44.2."]}, "run_times": {"this_property": ["r²SCAN single point with band energies, 9 runs (24 atoms, 60 k-points): from 50 s (bands at 60 k-points) to 7.3 min (bands at 320 k-points) on 16 vCPUs, summing to 37 min.", "BoltzTraP2, band interpolation and Boltzmann transport, 5 runs (24 atoms): from 3 s (15 bands, 27 irreducible k-points) to 13 s (19 bands, 928 irreducible k-points) on 4 vCPUs (AMD EPYC), summing to 27 s.", "Together these used 10 vCPU-hours."]}}